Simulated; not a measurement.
{"formula": "AgZn2GaTe4", "space_group": "I-42m", "property": "phonon spectrum", "method": {"name": "harmonic phonons by finite displacements in r²SCAN+rVV10", "program": "The DFT code for the forces and phonopy 4.13 for the interpolation, with our own scripts for the force constants and sums", "known_error": "In our tests of r²SCAN on insulators without moments, the highest optical frequency at Γ, without any longitudinal shift, was typically 1.3% from the measured one (91 crystals) and the entropy at 298 K 1.2% (62), with nine in ten within about 6 and 4%, but one soft polar mode was 30% too low."}, "notes": ["The force constants are from frozen waves at 4 distinct wavevectors, on a superlattice that is at least 12 Å across.", "The LO–TO splitting is from Born charges and ε∞ found by perturbation theory with r²SCAN.", "The optical frequencies at Γ are without the shift of the longitudinal modes.", "The sums over the modes are given whether or not the crystal survives to each temperature, and leave out anharmonicity and thermal expansion.", "An instability between the calculated wavevectors could be missed, as could a weak one to a uniform strain.", "The Debye temperature is that of a Debye spectrum with the same mean frequency, and can lie far from the usual one, which rests on the sound waves.", "The dispersion's lines are in the reciprocal axes of the conventional cell, and run from Γ up to the wave that doubles the primitive cell. A point with * is interpolated, which is least sure for the lowest branches, and can make a real mode imaginary. At ζ = 0 the longitudinal modes have their shift for that direction.", "Wavevectors q are in the reciprocal axes of the conventional cell.", "The values leave out spin–orbit coupling.", "The remaining notes are on the crystal's structure and ground state.", "r²SCAN+rVV10 puts Cu's and Ag's filled d levels too high, so such a compound's gap is typically 0.6 to 1.1 eV too narrow, and can close.", "With spin–orbit coupling a gap in r²SCAN+rVV10 is usually too narrow, so it needn't be nearer the real one than the gap without."], "values": {"has_imaginary_modes": false, "highest_frequency_cm-1": 220, "optical_frequencies_at_gamma_cm-1": [41, 41, 60, 65, 71, 71, 129, 130, 130, 132, 140, 145, 172, 172, 174, 176, 177, 177, 203, 203, 210], "highest_longitudinal_frequency_at_gamma_cm-1": 220, "frequencies_at_zone_boundary_cm-1": {"q = (1/2, 1/2, 0)": [34, 36, 37, 38, 43, 46, 66, 66, 107, 110, 121, 129, 137, 146, 150, 170, 171, 174, 178, 179, 180, 206, 209, 213], "q = (0, 0, 1)": [36, 36, 45, 45, 46, 52, 53, 53, 88, 92, 133, 133, 141, 142, 146, 168, 171, 171, 179, 179, 191, 210, 210, 219], "q = (1/2, 0, 1/2)": [39, 39, 45, 53, 56, 60, 69, 71, 93, 94, 116, 124, 135, 143, 148, 165, 167, 173, 175, 185, 188, 206, 209, 214]}, "dispersion_cm-1": {"(ζ, 0, 0)": {"ζ = 0": [0, 0, 0, 41, 41, 60, 65, 71, 71, 129, 130, 131, 132, 140, 145, 172, 172, 174, 176, 177, 185, 203, 210, 216], "ζ = 1/4*": [25, 28, 43, 45, 46, 60, 61, 71, 71, 119, 120, 133, 138, 142, 143, 167, 171, 173, 176, 181, 187, 205, 208, 215], "ζ = 1/2*": [38, 44, 44, 48, 58, 65, 67, 67, 86, 107, 108, 128, 131, 144, 148, 166, 167, 175, 176, 184, 187, 207, 209, 213], "ζ = 3/4*": [38, 41, 46, 51, 53, 56, 56, 60, 93, 97, 119, 130, 134, 143, 148, 166, 173, 174, 179, 182, 185, 209, 212, 214], "ζ = 1": [36, 36, 45, 45, 46, 52, 53, 53, 88, 92, 133, 133, 141, 142, 146, 168, 171, 171, 179, 179, 191, 210, 210, 219]}, "(ζ, ζ, 0)": {"ζ = 0": [0, 0, 0, 41, 41, 60, 65, 71, 71, 129, 130, 131, 132, 140, 145, 172, 172, 174, 176, 177, 185, 203, 210, 216], "ζ = 1/8*": [16, 20, 33, 41, 45, 61, 62, 70, 71, 122, 123, 135, 135, 141, 143, 169, 172, 173, 177, 179, 186, 204, 209, 215], "ζ = 1/4*": [29, 38, 41, 43, 56, 60, 65, 66, 70, 118, 119, 131, 140, 142, 144, 167, 171, 174, 177, 181, 185, 206, 208, 213], "ζ = 3/8*": [36, 38, 39, 41, 50, 51, 60, 69, 89, 120, 120, 125, 140, 144, 148, 169, 170, 175, 176, 180, 182, 208, 208, 212], "ζ = 1/2": [34, 36, 37, 38, 43, 46, 66, 66, 107, 110, 121, 129, 137, 146, 150, 170, 171, 174, 178, 179, 180, 206, 209, 213]}, "(0, 0, ζ)": {"ζ = 0": [0, 0, 0, 41, 41, 60, 65, 71, 71, 129, 130, 130, 132, 141, 145, 172, 172, 176, 177, 177, 185, 203, 203, 220], "ζ = 1/4*": [13, 13, 24, 42, 42, 59, 63, 69, 69, 131, 131, 131, 132, 136, 148, 172, 172, 175, 177, 177, 186, 204, 204, 220], "ζ = 1/2*": [25, 25, 43, 43, 45, 57, 59, 63, 63, 123, 132, 132, 134, 136, 148, 172, 172, 172, 178, 178, 188, 207, 207, 219], "ζ = 3/4*": [33, 33, 43, 43, 48, 54, 57, 57, 71, 108, 133, 133, 139, 140, 147, 169, 172, 172, 178, 178, 190, 209, 209, 219], "ζ = 1": [36, 36, 45, 45, 46, 52, 53, 53, 88, 92, 133, 133, 141, 142, 146, 168, 171, 171, 179, 179, 191, 210, 210, 219]}}, "density_of_states": {"bin_width_cm-1": 20, "percent_of_modes": [0, 8, 18, 9, 2, 8, 10, 8, 18, 7, 12]}, "mean_frequency_cm-1": 123, "mean_frequency_by_element_cm-1": {"Ag": 86, "Zn": 135, "Ga": 165, "Te": 116}, "debye_temperature_of_the_mean_frequency_K": 236, "widest_gap_cm-1": 14, "branch_groups": [{"branches": 15, "range_cm-1": [0, 151], "kinetic_energy_percent": {"Te": 58, "Ag": 20, "Zn": 15}}, {"branches": 6, "range_cm-1": [165, 191], "kinetic_energy_percent": {"Zn": 60, "Te": 39}}, {"branches": 3, "range_cm-1": [203, 220], "kinetic_energy_percent": {"Ga": 67, "Te": 30}}], "zero_point_energy_meV_per_atom": 22.9, "vibrational_free_energy_meV_per_atom": {"50 K": 21, "100 K": 15, "200 K": -13, "298 K": -51, "600 K": -214, "1000 K": -489}, "vibrational_entropy_J_per_K_mol_atoms": {"50 K": 7.7, "100 K": 18.2, "200 K": 33.0, "298 K": 42.4, "600 K": 59.5, "1000 K": 72.2}, "isochoric_heat_capacity_J_per_K_mol_atoms": {"50 K": 11.1, "100 K": 18.8, "200 K": 23.1, "298 K": 24.1, "600 K": 24.7, "1000 K": 24.9}, "isochoric_specific_heat_at_298_K_J_per_g_K": 0.235, "mean_on_site_force_constant_N_per_m": {"Ag": 60, "Zn": 82, "Ga": 130, "Te": 124}, "rms_displacement_along_one_axis_at_298_K_Å": {"Ag": 0.151, "Zn": 0.13, "Ga": 0.113, "Te": 0.112}, "rms_displacement_along_one_axis_at_0_K_Å": {"Ag": 0.05, "Zn": 0.051, "Ga": 0.046, "Te": 0.04}, "rms_displacement_by_axis_at_298_K_Å": {"Ag": {"c": 0.153, "perpendicular to c": 0.151}, "Zn": {"c": 0.131, "perpendicular to c": 0.13}, "Ga": {"c": 0.109, "perpendicular to c": 0.116}, "Te": {"c": 0.113, "perpendicular to c": 0.111}}}, "structure": {"cell": {"a": 6.201, "c": 12.104}, "sites": [["Ag", "2a", 0, 0, 0], ["Zn", "4d", 0, 0.5, 0.25], ["Ga", "2b", 0, 0, 0.5], ["Te", "8i", 0.2411, 0.2411, 0.3717]], "relaxed_in": "r²SCAN+rVV10", "starting_structure": "a guess, made by putting other elements into a structure that a learned potential had relaxed, and scaling its cell"}, "ground_state": {"method": "r²SCAN+rVV10", "program": "dft", "energy_above_hull_meV_per_atom": 5, "magnetic_order": "none"}, "notes_on_the_results": {"notes": ["The zone's boundary is listed only where a wave doubles the cell. The softest mode there has 49% of its kinetic energy on Te and 41% on Ag, and moves the atoms mostly perpendicular to c. Ag moves furthest."]}, "run_times": {"this_property": ["r²SCAN+rVV10 single point (8 atoms, 128 k-points): 22 s on 4 vCPUs (AMD EPYC).", "r²SCAN+rVV10 single point, 34 runs: from 11 s (8 atoms, 128 k-points) to 38 s (16 atoms, 64 k-points) on 16 vCPUs (AMD EPYC), summing to 12 min.", "r²SCAN DFPT permittivity and Born charges with their ground state (8 atoms, 5×5×5 k-mesh, further k-points of its own for the field's response): 54 s on 16 vCPUs (AMD EPYC).", "phonopy, phonon spectrum and thermal properties from given force constants (8 atoms): 2 s on 4 vCPUs (AMD EPYC).", "phonopy, phonon density of states from given force constants (8 atoms): 1 s on 4 vCPUs (AMD EPYC).", "phonopy, phonon dispersion from given force constants (8 atoms): 2 s on 4 vCPUs (AMD EPYC).", "Together these used 3.5 vCPU-hours."]}}